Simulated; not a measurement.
{"formula": "LuRu3O9", "space_group": "P2_1/m", "property": "orbital make-up of the electronic states", "method": {"name": "r²SCAN, with Löwdin's projections of the states", "program": "our DFT code", "known_error": "In our tests on 61 crystals, our DFT code and VASP agreed within 0.05 eV on a centre and 1 point on a share nine times in ten, but another choice of orbitals often changes a share by 10 to 60% of itself, and typically moves a centre by 0.1 eV, or by 0.3 for an early metal's d and 0.7 for a metal's p."}, "notes": ["Our DFT code projects the states on free atoms' orbitals, made orthogonal by Löwdin's method, and our own script averages over energy, so counts and shares are approximate.", "A shell's centre is the mean energy of the middle 80% of its filled states, over all its element's atoms, and its marks are the means around their 10% and 90% points. Its count includes its share of the bonds, so a formally empty shell has one too.", "What a shell has below the lowest energy that is counted, as in the 2s bands of N, O and F, is left out, so its count can be short.", "Energies are from the valence-band top, and states are counted down to −12 eV. A shell may have gaps between its marks, so its centre is a mean and needn't be a level. Weight in a distant band can pull a mark far out, and the centre too.", "The shares of the highest filled and the lowest empty state are means over any states that are degenerate with them. Those within 0.3 eV can differ, since a flatter band nearby can outweigh that state.", "The rest of the states lies in shells that aren't named, such as most elements' outer s, or in no orbital, as between the atoms. Most metals' empty p shells aren't projected on, so their neighbours' counts and shares take in part of that weight.", "The d shell of Lu is wide enough to take in part of the neighbours' states, so its weight in the filled states can be too high.", "r²SCAN puts Lu's filled 4f levels too high, so their centre is too shallow.", "These states are calculated without spin–orbit coupling, which would split Lu 4f.", "The remaining notes are on the crystal's structure and ground state.", "r²SCAN can choose the wrong magnetic order, or give one to a crystal that really has none."], "caution": "The crystal's structure or ground state is in some doubt; see the notes after the results.", "structure": {"cell": {"a": 5.101, "b": 7.23, "c": 7.981, "beta": 94.18}, "sites": [["Lu", "2e", 0.0343, 0.25, 0.4319], ["Ru", "2a", 0, 0, 0], ["Ru", "4f", 0.4633, 0.0045, 0.6939], ["O", "2e", 0.11, 0.25, 0.9848], ["O", "2e", 0.3237, 0.25, 0.6601], ["O", "2e", 0.4065, 0.25, 0.305], ["O", "4f", 0.1467, 0.5676, 0.7864], ["O", "4f", 0.2552, 0.5437, 0.4694], ["O", "4f", 0.3222, 0.5603, 0.1203]], "relaxed_in": "r²SCAN", "starting_structure": "a guess, made by putting other elements into another crystal's structure, and relaxing or resizing it with learned potentials"}, "values": {"filled_shells": {"Lu 5d": {"electrons_per_atom": 1.1, "centre_eV": -4.38, "lower_mark_eV": -6.9, "upper_mark_eV": -1.9}, "Lu 4f": {"electrons_per_atom": 14.0, "centre_eV": -3.01, "lower_mark_eV": -3.4, "upper_mark_eV": -2.5}, "Ru 4d": {"electrons_per_atom": 5.6, "centre_eV": -4.47, "lower_mark_eV": -7.4, "upper_mark_eV": -0.7}, "O 2p": {"electrons_per_atom": 4.8, "centre_eV": -3.92, "lower_mark_eV": -6.9, "upper_mark_eV": -1.3}}, "shares_within_0.3_eV_of_the_valence_band_top_percent": {"O 2p": 57, "Ru 4d": 40, "Lu 5d": 1, "the rest": 3}, "shares_within_0.3_eV_of_the_conduction_band_bottom_percent": {"Ru 4d": 62, "O 2p": 32, "Lu 5d": 1, "the rest": 5}, "shares_of_the_highest_filled_state_percent": {"O 2p": 57, "Ru 4d": 39, "Lu 5d": 1, "the rest": 3}, "shares_of_the_lowest_empty_state_percent": {"Ru 4d": 63, "O 2p": 30, "Lu 5d": 1, "the rest": 5}}, "ground_state": {"method": "r²SCAN", "program": "our DFT code", "energy_above_hull_meV_per_atom": 0, "magnetic_order": "antiferromagnetic"}, "notes_on_the_results": {"notes": ["The remaining notes are on the crystal's structure and ground state.", "Without a U, the gap in r²SCAN of a compound with moments on an open d shell can be several times too narrow.", "The ground state leaves out spin–orbit coupling, which is strong on Ru, and can change or remove the moments, and with them the order and any gap."]}, "run_times": {"this_property": ["Our DFT code, r²SCAN single point with density of states (52 atoms, 72 k-points, 352-point k-mesh for the density of states, spin-polarised): 3.9 min on 16 vCPUs (AMD EPYC)."]}}